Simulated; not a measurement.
{"series": "Single impacts of Ar on Si(100)-(2×1), with one H on each dimer atom, along the normal, aimed at point 1 of an evenly scattered sequence", "what_changes": "the impact's energy", "about": "These values are gathered from the members' own records, and the series may have further members that aren't given here. A pair of members is compared in the methods that have both. The methods disagree on it if two put it in opposite orders, each by more than any stated margin, and it's otherwise too close to tell if one is within that margin. Signs are counted likewise. A percentage is null where the mean size is within the margin. Agreement between methods doesn't show that they're right.", "quantities": [{"quantity": "the share of its energy that the projectile takes away, in %", "methods_and_checks": ["Each value is from one trajectory of a neutral atom into a slab at rest, by Born–Oppenheimer dynamics in VASP in the functional that is named. It hasn't been checked against measurements. The periodic cells are small, which can change what leaves and the damage. Such cells were tested against much larger ones with Ar, on a learned potential. Where either cell lost an atom off its top, both lost as many in about 70%. The counts of broken bonds differed by 28% of their mean. Bonds are judged by distance."], "members": [{"member": "15 eV", "note": "In r²SCAN: The Ar is reflected, and keeps 0.70 eV (4.7% of its energy). Nothing else leaves within 561 fs. No bond is left broken or new.", "r²SCAN": 4.7}, {"member": "25 eV", "note": "In r²SCAN: The Ar hasn't left by the end, when it's 3.4 Å beneath the host's top, with 0.0 eV of kinetic energy. Nothing leaves within 552 fs. The impact reaches the slab's back, so the slab wasn't relaxed. Its own record lists a doubt.", "r²SCAN": 0.0}, {"member": "35 eV", "note": "In r²SCAN: The Ar hasn't left by the end, when it's 3.0 Å beneath the host's top, with 0.1 eV of kinetic energy. Knocked out through the back: Si. The impact reaches the slab's back, so the slab wasn't relaxed. Its own record lists a doubt.", "r²SCAN": 0.0}, {"member": "50 eV", "note": "In r²SCAN: The Ar hasn't left by the end, when it's 3.2 Å beneath the host's top, with 0.0 eV of kinetic energy. Knocked out through the back: Si. The impact reaches the slab's back, so the slab wasn't relaxed. Its own record lists a doubt.", "r²SCAN": 0.0}]}, {"quantity": "the projectile's greatest depth beneath the host's highest atom, in Å", "methods_and_checks": ["Each value is from one trajectory of a neutral atom into a slab at rest, by Born–Oppenheimer dynamics in VASP in the functional that is named. It hasn't been checked against measurements."], "members": [{"member": "15 eV", "r²SCAN": 1.2}, {"member": "25 eV", "note": "Its own record lists a doubt.", "r²SCAN": 3.83}, {"member": "35 eV", "note": "Its own record lists a doubt.", "r²SCAN": 3.8}, {"member": "50 eV", "note": "Its own record lists a doubt.", "r²SCAN": 3.74}]}, {"quantity": "the greatest kinetic energy of any of the slab's atoms, in eV", "methods_and_checks": ["Each value is from one trajectory of a neutral atom into a slab at rest, by Born–Oppenheimer dynamics in VASP in the functional that is named. It hasn't been checked against measurements."], "members": [{"member": "15 eV", "r²SCAN": 3.08}, {"member": "25 eV", "note": "Its own record lists a doubt.", "r²SCAN": 12.11}, {"member": "35 eV", "note": "Its own record lists a doubt.", "r²SCAN": 21.82}, {"member": "50 eV", "note": "Its own record lists a doubt.", "r²SCAN": 36.47}]}, {"quantity": "the potential energy at the step with the greatest force on the projectile, in eV", "methods_and_checks": ["Single points in VASP on structures from one r²SCAN trajectory for each member, counted from the slab at rest and the projectile far away. All the methods share those structures, and what an impact leaves is partly chance, so their agreement doesn't make a jump between members a trend. No such energy has been checked against a measurement."], "members": [{"member": "15 eV", "r²SCAN": 9.21, "r²SCAN+rVV10": 9.02, "PBEsol": 8.41, "RPBE": 9.65}, {"member": "25 eV", "note": "Its own record lists a doubt.", "r²SCAN": 13.77, "r²SCAN+rVV10": 13.59, "PBEsol": 12.89, "RPBE": 14.29}, {"member": "35 eV", "note": "Its own record lists a doubt.", "r²SCAN": 17.89, "r²SCAN+rVV10": 17.71, "PBEsol": 16.95, "RPBE": 18.44}, {"member": "50 eV", "note": "Its own record lists a doubt.", "r²SCAN": 24.43, "r²SCAN+rVV10": 24.25, "PBEsol": 23.41, "RPBE": 24.98}], "agreement": {"margin": 0.2, "all methods": {"on_each_member's_sign": {"agree": 4, "disagree": 0}, "on_each_pair's_order": {"agree": 6, "disagree": 0}}, "r²SCAN+rVV10 against r²SCAN": {"on_each_member's_sign": {"agree": 4, "disagree": 0}, "on_each_pair's_order": {"agree": 6, "disagree": 0}, "mean_difference": -0.183, "mean_absolute_difference_as_percent_of_the_mean_size": 1.1, "mean_absolute_difference_in_changes_between_members_as_percent_of_their_mean_size": 0.1}, "PBEsol against r²SCAN": {"on_each_member's_sign": {"agree": 4, "disagree": 0}, "on_each_pair's_order": {"agree": 6, "disagree": 0}, "mean_difference": -0.91, "mean_absolute_difference_as_percent_of_the_mean_size": 5.6, "mean_absolute_difference_in_changes_between_members_as_percent_of_their_mean_size": 1.4}, "RPBE against r²SCAN": {"on_each_member's_sign": {"agree": 4, "disagree": 0}, "on_each_pair's_order": {"agree": 6, "disagree": 0}, "mean_difference": 0.515, "mean_absolute_difference_as_percent_of_the_mean_size": 3.2, "mean_absolute_difference_in_changes_between_members_as_percent_of_their_mean_size": 0.7}}}]}